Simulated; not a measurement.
{"material": "amorphous Ge₃₁As₉Se₆₀", "family": "chalcogenide glasses", "design": {"Ge": 31, "As": 9, "Sb": 0, "Si": 0, "Ga": 0, "chalcogens": {"Se": 100}}, "nominal_atomic_percent": {"Ge": 31, "As": 9, "Se": 60.0}, "method": "One small cell of this glass, which a learned potential quenched from the melt. r²SCAN-D3 in the DFT code relaxed the atoms without spin, in a cell whose volume the potential had set, and HSE06 was run on the result. A gap lies between a cell's highest filled and lowest empty levels at Γ. The gap without tail states leaves about four orbitals per hundred atoms out of each band. The formation energy is from the elements' crystals, with no correction. The quench is many orders of magnitude faster than any real melt's, and the glass has no hydrogen or pores, so a deposited film may be denser or lighter. This composition may crystallise or unmix when it is really melted. In tests r²SCAN-D3 lowered the potential's resting cells by 20 to 75 meV/atom, so the potential's structures are approximate.", "check_against_measurements": "None of these values has been checked against measurements.", "atoms_in_the_cell": {"As": 6, "Ge": 25, "Se": 48}, "shows_crystalline_order": false, "formation_energy_ev_per_atom": -0.154, "r2scan_gap_ev": 1.02, "r2scan_gap_without_tail_states_ev": 1.636, "hse06_gap_ev": 1.459, "hse06_gap_without_tail_states_ev": 2.161, "relaxation": {"converged": true, "steps": 22, "energy_change_ev": -2.891, "largest_force_left_ev_per_angstrom": 0.043}, "structure_from_the_learned_potential": {"cubic_cell_side_angstrom": 13.396, "positions_angstrom": {"As": [[9.078, 1.995, 7.391], [3.686, 3.383, 4.876], [4.787, 3.781, 7.155], [5.927, 0.651, 5.86], [4.206, 6.742, 8.809], [8.227, 11.055, 7.94]], "Ge": [[10.221, 8.166, 9.24], [6.602, 9.057, 10.055], [10.766, 2.481, 10.913], [9.744, 2.432, 0.407], [12.874, 10.278, 3.876], [13.3, 13.387, 10.731], [7.75, 7.218, 2.377], [5.373, 10.937, 5.742], [8.366, 5.786, 7.517], [13.258, 4.734, 13.045], [4.642, 9.761, 11.759], [11.477, 10.982, 11.381], [0.173, 2.637, 4.486], [10.143, 8.884, 3.372], [4.135, 12.73, 0.875], [11.373, 12.919, 1.258], [1.873, 10.405, 9.911], [5.707, 2.352, 12.865], [3.257, 0.424, 11.014], [12.21, 5.17, 9.885], [6.17, 5.052, 0.992], [2.491, 11.123, 3.713], [1.01, 5.082, 3.033], [3.326, 4.172, 10.909], [10.131, 2.186, 3.694]], "Se": [[6.282, 0.205, 0.296], [5.969, 7.412, 0.791], [0.354, 6.553, 1.327], [11.87, 1.044, 4.847], [4.128, 12.656, 6.753], [10.806, 4.958, 11.827], [4.996, 2.033, 10.552], [9.843, 7.681, 1.347], [6.416, 9.43, 7.424], [8.354, 3.76, 8.886], [8.428, 2.917, 5.245], [1.095, 2.798, 2.301], [11.399, 8.621, 11.238], [2.673, 8.532, 11.245], [12.839, 4.863, 4.838], [12.295, 3.01, 8.999], [0.461, 11.366, 11.993], [0.857, 11.387, 5.447], [9.142, 0.628, 2.132], [8.124, 10.894, 10.335], [12.646, 1.579, 12.383], [2.43, 0.62, 13.203], [5.692, 6.014, 6.921], [10.158, 9.698, 7.44], [3.06, 5.626, 4.189], [11.444, 12.515, 9.543], [2.846, 4.692, 8.326], [7.595, 3.881, 12.78], [4.377, 10.378, 0.681], [10.725, 3.862, 2.118], [4.155, 11.696, 10.312], [7.1, 0.733, 7.968], [12.067, 8.15, 4.538], [4.164, 9.512, 4.295], [8.157, 7.06, 9.827], [1.002, 10.264, 2.058], [10.732, 11.253, 3.354], [9.971, 11.693, 13.055], [4.221, 3.726, 0.762], [3.539, 13.186, 3.138], [0.764, 5.907, 11.02], [7.095, 12.233, 4.732], [1.629, 0.785, 9.346], [7.272, 4.988, 3.065], [11.524, 6.534, 8.065], [5.253, 5.728, 10.686], [1.904, 2.18, 6.036], [7.965, 8.59, 4.301]]}}, "structure_relaxed_by_dft": {"cubic_cell_side_angstrom": 13.396, "positions_angstrom": {"As": [[9.011, 1.973, 7.296], [3.512, 3.566, 4.826], [4.406, 4.064, 7.172], [5.759, 0.735, 5.792], [4.531, 7.267, 8.788], [8.672, 11.29, 7.581]], "Ge": [[10.396, 8.138, 8.987], [6.358, 8.809, 9.64], [10.805, 2.295, 10.79], [9.689, 2.369, 0.312], [12.953, 10.074, 4.067], [0.037, 13.128, 11.07], [7.785, 7.221, 2.222], [5.367, 11.004, 5.92], [8.258, 5.792, 7.187], [0.186, 4.596, 12.943], [5.071, 9.892, 12.289], [10.543, 11.184, 10.832], [0.127, 2.505, 4.488], [10.264, 8.66, 3.38], [4.08, 12.909, 1.375], [11.691, 12.778, 0.886], [1.981, 10.109, 10.368], [5.474, 2.374, 13.041], [3.487, 0.243, 11.172], [12.4, 5.051, 9.869], [6.018, 5.169, 0.856], [2.422, 11.133, 4.069], [0.764, 5.049, 2.99], [2.941, 4.365, 10.401], [10.175, 2.004, 3.617]], "Se": [[6.113, 0.754, 1.225], [6.349, 7.446, 0.318], [0.273, 6.456, 1.191], [11.888, 0.833, 4.795], [4.128, 12.708, 6.957], [11.077, 4.749, 11.846], [5.317, 1.71, 10.793], [10.006, 7.39, 1.406], [6.846, 9.6, 7.221], [8.231, 3.803, 8.623], [8.385, 2.717, 5.075], [1.024, 2.767, 2.303], [11.44, 8.976, 10.914], [3.094, 8.495, 11.828], [12.569, 4.65, 4.76], [12.465, 2.913, 8.964], [0.688, 11.248, 12.26], [0.697, 11.319, 5.724], [9.459, 0.43, 1.939], [8.345, 11.387, 9.945], [12.471, 1.341, 12.58], [2.629, 0.726, 13.325], [5.616, 6.228, 6.806], [10.445, 9.701, 7.216], [2.68, 5.751, 4.235], [11.755, 12.685, 9.445], [2.411, 4.938, 8.048], [7.418, 3.802, 12.842], [4.334, 10.644, 1.215], [10.522, 3.785, 2.128], [4.243, 11.535, 10.465], [7.003, 0.653, 7.825], [12.11, 7.932, 4.689], [3.996, 9.486, 4.816], [8.256, 7.092, 9.436], [1.23, 9.977, 2.393], [10.865, 10.957, 3.3], [9.866, 11.732, 12.993], [3.976, 4.041, 0.487], [3.096, 13.336, 3.502], [0.891, 6.08, 10.94], [6.773, 12.294, 4.531], [1.694, 0.879, 9.785], [6.876, 5.181, 3.051], [11.654, 6.383, 8.033], [5.074, 5.708, 10.482], [1.857, 2.219, 6.04], [8.007, 8.605, 4.124]]}}, "run_times": ["a learned potential's quench at 0.5 K/ps in LAMMPS, 4 melts to a run, 4 runs (400 atoms): 6,231 to 6,327 s each on 4 vCPUs (AMD EPYC).", "a learned potential's quench of 6 small cells in LAMMPS (82 atoms): 485 s on 4 vCPUs (AMD EPYC).", "r²SCAN-D3 relaxation, 6 runs (79 to 82 atoms): 172 to 414 s each on 16 vCPUs (AMD EPYC, Intel Xeon).", "r²SCAN-D3 single point, 6 runs (79 to 82 atoms): 9 to 22 s each on 16 vCPUs (AMD EPYC, Intel Xeon).", "HSE06 single point, 6 runs (79 to 82 atoms): 30 to 63 s each on 16 vCPUs (AMD EPYC)."]}